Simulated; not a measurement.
{"series": "OH replaced by X (7.6 per nm², or 2 for each (1×1) cell of the unreconstructed face), on hydroxylated monoclinic HfO₂(001), with 7.6 bridging OH per nm²", "what_changes": "the halogen X", "about": "These values are gathered from the members' own records, and the series may have further members that aren't given here. A pair of members is compared in the methods that have both. The methods disagree on it if two put it in opposite orders, each by more than any stated margin, and it's otherwise too close to tell if one is within that margin. Signs are counted likewise. A percentage is null where the mean size is within the margin. Agreement between methods doesn't show that they're right.", "quantities": [{"quantity": "the mean energy of OH(surface) + HX(g) → X(surface) + H₂O(g), in eV", "methods_and_checks": ["r²SCAN+rVV10, on the lowest structures that a search on learned potentials and DFT's relaxations found. A mean or a change counts from the starting surface. RPBE, rev-vdW-DF2 and HSE06 are single points on the r²SCAN+rVV10 structures and lattice, and of those only rev-vdW-DF2 has dispersion. The cell keeps the untreated lattice, so a modified layer can be strained. Energies have no zero-point, thermal or spin–orbit terms, and none is a barrier. These values haven't been checked against measurements."], "members": [{"member": "F", "note": "The added atoms lie on the surface, and break none of its back bonds.", "r²SCAN+rVV10": -0.37, "RPBE": -0.49, "rev-vdW-DF2": -0.34, "HSE06": -0.4}, {"member": "Cl", "note": "The added atoms lie on the surface, and break none of its back bonds. New bonds among the surface's own atoms: 2 Hf–O.", "r²SCAN+rVV10": 0.14, "RPBE": 0.29, "rev-vdW-DF2": 0.15, "HSE06": 0.2}, {"member": "Br", "note": "The added atoms lie on the surface, and break none of its back bonds.", "r²SCAN+rVV10": 0.19, "RPBE": 0.36, "rev-vdW-DF2": 0.21, "HSE06": 0.27}], "agreement": {"margin": 0.03, "all methods": {"on_each_member's_sign": {"agree": 3, "disagree": 0}, "on_each_pair's_order": {"agree": 3, "disagree": 0}}, "RPBE against r²SCAN+rVV10": {"on_each_member's_sign": {"agree": 3, "disagree": 0}, "on_each_pair's_order": {"agree": 3, "disagree": 0}, "mean_difference": 0.0667, "mean_absolute_difference_as_percent_of_the_mean_size": 62.9, "mean_absolute_difference_in_changes_between_members_as_percent_of_their_mean_size": 51.8}, "rev-vdW-DF2 against r²SCAN+rVV10": {"on_each_member's_sign": {"agree": 3, "disagree": 0}, "on_each_pair's_order": {"agree": 3, "disagree": 0}, "mean_difference": 0.02, "mean_absolute_difference_as_percent_of_the_mean_size": 8.6, "mean_absolute_difference_in_changes_between_members_as_percent_of_their_mean_size": 3.6}, "HSE06 against r²SCAN+rVV10": {"on_each_member's_sign": {"agree": 3, "disagree": 0}, "on_each_pair's_order": {"agree": 3, "disagree": 0}, "mean_difference": 0.0367, "mean_absolute_difference_as_percent_of_the_mean_size": 24.3, "mean_absolute_difference_in_changes_between_members_as_percent_of_their_mean_size": 19.6}}}, {"quantity": "the rise of the vacuum level over the slab's inside, in eV", "methods_and_checks": ["r²SCAN+rVV10, on the lowest structures that a search on learned potentials and DFT's relaxations found. A mean or a change counts from the starting surface. RPBE, rev-vdW-DF2 and HSE06 are single points on the r²SCAN+rVV10 structures and lattice, and of those only rev-vdW-DF2 has dispersion. The cell keeps the untreated lattice, so a modified layer can be strained. Energies have no zero-point, thermal or spin–orbit terms, and none is a barrier. These values haven't been checked against measurements."], "members": [{"member": "F", "r²SCAN+rVV10": 0.87, "RPBE": 0.84, "rev-vdW-DF2": 0.85, "HSE06": 0.89}, {"member": "Cl", "r²SCAN+rVV10": 0.9, "RPBE": 0.92, "rev-vdW-DF2": 0.85, "HSE06": 0.86}, {"member": "Br", "r²SCAN+rVV10": 1.25, "RPBE": 1.22, "rev-vdW-DF2": 1.13, "HSE06": 1.24}], "agreement": {"margin": 0.03, "all methods": {"on_each_member's_sign": {"agree": 3, "disagree": 0}, "on_each_pair's_order": {"agree": 2, "disagree": 0, "too_close_to_tell": 1}}, "RPBE against r²SCAN+rVV10": {"on_each_member's_sign": {"agree": 3, "disagree": 0}, "on_each_pair's_order": {"agree": 2, "disagree": 0, "too_close_to_tell": 1}, "mean_difference": -0.0133, "mean_absolute_difference_as_percent_of_the_mean_size": 2.6, "mean_absolute_difference_in_changes_between_members_as_percent_of_their_mean_size": 13.2}, "rev-vdW-DF2 against r²SCAN+rVV10": {"on_each_member's_sign": {"agree": 3, "disagree": 0}, "on_each_pair's_order": {"agree": 2, "disagree": 0, "too_close_to_tell": 1}, "mean_difference": -0.0633, "mean_absolute_difference_as_percent_of_the_mean_size": 6.3, "mean_absolute_difference_in_changes_between_members_as_percent_of_their_mean_size": 26.3}, "HSE06 against r²SCAN+rVV10": {"on_each_member's_sign": {"agree": 3, "disagree": 0}, "on_each_pair's_order": {"agree": 2, "disagree": 0, "too_close_to_tell": 1}, "mean_difference": -0.01, "mean_absolute_difference_as_percent_of_the_mean_size": 2.3, "mean_absolute_difference_in_changes_between_members_as_percent_of_their_mean_size": 15.8}}}, {"quantity": "the energy to take off HfX₄(g), in eV", "methods_and_checks": ["r²SCAN+rVV10. Each value is one local removal from the lowest structure that a search found, with ligands from within 5 Å. What stays behind was only relaxed, so a value is an upper bound, and can jump by several eV between members with the atom that was within reach and how well its hole heals. All the methods share those structures, so their agreement doesn't make such a jump a trend in etching. None has been checked against a measurement. RPBE, rev-vdW-DF2 and HSE06 are single points on the r²SCAN+rVV10 structures and lattice, and of those only rev-vdW-DF2 has dispersion. The cell keeps the untreated lattice, so a modified layer can be strained. Energies have no zero-point, thermal or spin–orbit terms, and none is a barrier."], "members": [{"member": "F", "note": "Bonds cut: 4 Hf–O and 6 Hf–F. It had 2 of its 4 ligands, and took 2 from other atoms.", "r²SCAN+rVV10": 6.76, "RPBE": 3.52, "rev-vdW-DF2": 5.68, "HSE06": 5.38}, {"member": "Cl", "note": "Bonds cut: 6 Hf–Cl and 4 Hf–O. It had 2 of its 4 ligands, and took 2 from other atoms.", "r²SCAN+rVV10": 3.23, "RPBE": -1.36, "rev-vdW-DF2": 2.39, "HSE06": 1.16}, {"member": "Br", "note": "Bonds cut: 4 Hf–O and 6 Hf–Br. It had 1 of its 4 ligands, and took 3 from other atoms.", "r²SCAN+rVV10": 2.76, "RPBE": -1.99, "rev-vdW-DF2": 1.9, "HSE06": 0.57}], "agreement": {"margin": 0.03, "all methods": {"on_each_member's_sign": {"agree": 1, "disagree": 2}, "on_each_pair's_order": {"agree": 3, "disagree": 0}}, "RPBE against r²SCAN+rVV10": {"on_each_member's_sign": {"agree": 1, "disagree": 2}, "on_each_pair's_order": {"agree": 3, "disagree": 0}, "mean_difference": -4.19, "mean_absolute_difference_as_percent_of_the_mean_size": 98.7, "mean_absolute_difference_in_changes_between_members_as_percent_of_their_mean_size": 37.8}, "rev-vdW-DF2 against r²SCAN+rVV10": {"on_each_member's_sign": {"agree": 3, "disagree": 0}, "on_each_pair's_order": {"agree": 3, "disagree": 0}, "mean_difference": -0.927, "mean_absolute_difference_as_percent_of_the_mean_size": 21.8, "mean_absolute_difference_in_changes_between_members_as_percent_of_their_mean_size": 6.0}, "HSE06 against r²SCAN+rVV10": {"on_each_member's_sign": {"agree": 3, "disagree": 0}, "on_each_pair's_order": {"agree": 3, "disagree": 0}, "mean_difference": -1.88, "mean_absolute_difference_as_percent_of_the_mean_size": 44.2, "mean_absolute_difference_in_changes_between_members_as_percent_of_their_mean_size": 20.2}}}]}